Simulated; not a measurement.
{"reaction": "Ni(acac)2 + CH3 → Ni(CH3C(O)CHC(CH2)O)(acac) + CH4", "what": "Abstraction in the gas: CH3 takes H from C.", "abbreviations": {"acac": "acetylacetonate, C5H7O2"}, "about": "One reaction of two uncharged molecules in the gas. The first is a precursor for atomic layer or chemical vapour deposition, a fragment of one or the product of its earlier exchanges, and the other a co-reactant, etchant, by-product or radical that it may meet. Such reactions run where doses overlap, and are only analogues of those on a surface. The reaction was listed by rule, so the same pair may react faster in another way, and its molecules may never have been made. Each is taken as a monomer, though some, such as BH3 and many of Al's, dimerise. Formulas show which atoms are joined, and no multiple bonds.", "method": {"program": "PySCF 2.15.1, in Gaussian basis sets with density fitting. Elements beyond Kr have scalar-relativistic core potentials, and lighter ones no relativity.", "search": "The learned potential OrbMol-v2 searched each molecule's shapes, conformers and spins. It sought the path from random guesses with the bonds half made, and by drawing the free molecules together, and followed each saddle down on both sides. Isomers of one complex are taken to interconvert freely.", "structures": "The lowest few forms of each molecule and the lowest path's saddles were relaxed in ωB97X-D3(BJ), in def2-TZVP with def2-SVP on C and H. So were that path's intermediates, and the reactants' complex and the deepest one where the potential binds them by over 34 kJ/mol, in one whole spin. That functional also gave the harmonic vibrations (by finite differences), the dipoles, the Mayer bond orders and the Hirshfeld charges, whose free atoms are spherical, spin-restricted Hartree–Fock ones.", "energies": "Single points on those structures in def2-TZVPD, with no counterpoise correction. ωB97M-V is the main method, and each molecule has the spin that is lowest in it. Open shells are unrestricted, and so is a singlet saddle, pair's complex or molecule with a partly filled d shell, where ωB97X-D3(BJ) finds that lower. Those states were tested for stability only in that functional, from which the others start. The d⁰ molecules of Cr, Ru and Os were tested too, unless a doubt says otherwise, but are taken as open shells only where all four functionals prefer that by 8 kJ/mol or more, since exact exchange favours it. Other singlet molecules are restricted and untested. r²SCAN has no exact exchange, and usually puts barriers too low. Spin–orbit coupling is left out, but for the levels of free O, OH and halogen atoms, which are from separate first-order PBE0 runs in our DFT code.", "thermal_terms": "Ideal gases at 1 bar, of rigid rotors with unscaled harmonic vibrations, each in one conformer. The entropy of modes under about 100 cm⁻¹ is damped by Grimme's formula. All the methods share these terms.", "rates": "Transition-state theory from the free reactants over each saddle, with Eckart's tunnelling. That is in series with their meeting, as hard spheres 5 Å across, and with the products' parting, by detailed balance with such a meeting (or for a single product, with its falling apart at kT/h). They're forward rates, in the limit of high pressure, with any complex in a steady state. An error of 10 kJ/mol changes one eightfold at 300 °C. The shared entropies' error can be tenfold too, and isn't in the spread."}, "known_errors": ["Against measurements on small molecules, ωB97M-V missed three of our five marks. Its reaction enthalpies are off by 7 kJ/mol on average (8%) in 27 cases with no transition metal, which passed, and by 20 (24%) in 14 with one, which missed. Its 16 rates of abstraction are off threefold on average, which passed. Its 12 other rates are off twentyfold, and their changes between like cases by 106%, which missed. The worst are its only two of transition metals: Ti(NMe2)4 with NH3 is ten million times too slow, for no known reason, and Fe(CO)4 with H2, which changes spin, 20,000 times too fast. Its 20 activation energies are off by 7 kJ/mol (42%), which missed. In that order CCSD(T), which lacks that Ti case, is off by 6%, 16%, elevenfold, eightfold and 21%. Four more cases have no calculated rate. Nearly all the rates are of silanes and germanes, and none is of Mo, W, Ru, Rh or Ir, nor of an exchange between centres, a silylation, an addition to an oxo or a transfer of O.", "In 47 random cases with a rate, most of them small, a separate search from other random starts gave one over ten times higher in 1 (2%), by 300,000 times, and over ten times lower in 2.", "DFT refines only the potential's lowest saddle for a stage, unless that fails. "], "molecules": {"Ni(acac)2": {"spin": "triplet", "other_spins_over_it_kJ_mol": {"singlet": {"ωB97M-V": 2.5, "PW6B95-D3(BJ)": -3.7, "PBE0-D3(BJ)": 3.9, "r²SCAN-D4": -16.6}}, "reacting_bonds": ["C–H 1.10 Å, order 0.96"], "charges_e": ["Ni +0.42", "C -0.12"], "dipole_D": 0.79, "symmetry_number": 2}, "CH3": {"spin": "doublet", "dipole_D": 0.0, "symmetry_number": 6}, "Ni(CH3C(O)CHC(CH2)O)(acac)": {"spin": "quartet", "other_spins_over_it_kJ_mol": {"doublet": {"ωB97M-V": 5.4, "PW6B95-D3(BJ)": -0.6, "PBE0-D3(BJ)": 6.7, "r²SCAN-D4": -15.8}}, "charges_e": ["Ni +0.42"], "dipole_D": 1.26, "symmetry_number": 1}, "CH4": {"spin": "singlet", "reacting_bonds": ["C–H 1.10 Å, order 1.00"], "dipole_D": 0.0, "symmetry_number": 12}}, "reaction_enthalpy_at_298_K_kJ_mol": {"ωB97M-V": -44.8, "PW6B95-D3(BJ)": -53.2, "PBE0-D3(BJ)": -48.2, "r²SCAN-D4": -50.5, "range": "8.4 kJ/mol, 17% of their mean size", "signs": "agree"}, "of_which_zero_point_kJ_mol": 4.9, "reaction_entropy_at_298_K_J_mol_K": -9.4, "ωB97M-V_reaction_free_energy_at_1_bar_kJ_mol": {"100 °C": -41.4, "200 °C": -40.6, "300 °C": -39.6, "400 °C": -38.7}, "paths": [{"whole_spin": "quartet", "tries": 224, "path": "The lowest found. A lower one may exist.", "stages": [{"saddle_between": "the reactants' complex and the products' complex, by descents on the potential, whose saddle is like this one", "imaginary_mode_cm-1": "1654i", "enthalpy_over_the_free_reactants_at_298_K_kJ_mol": {"ωB97M-V": 39.4, "PW6B95-D3(BJ)": 28.2, "PBE0-D3(BJ)": 22.6, "r²SCAN-D4": 21.4, "range": "18.0 kJ/mol, 65% of their mean size", "signs": "agree"}, "of_which_zero_point_kJ_mol": -2.2, "entropy_at_298_K_J_mol_K": -139.4, "parting": ["C–H 1.29 Å, order 0.56"], "forming": ["C–H 1.40 Å, order 0.49"], "charge_on_the_first_reactants_atoms_e": -0.02, "spin_on_them": 2.46, "structure_Å": "Ni 0.00 0.00 0.00; C -0.07 3.97 1.41; H -0.10 4.94 0.91; H 0.84 3.90 2.02; H -0.93 3.89 2.11; C -0.12 2.81 0.45; O -0.08 1.66 1.00; C -0.21 3.06 -0.93; H -0.22 4.10 -1.25; C -0.32 2.07 -1.93; C -0.37 2.47 -3.35; H 0.85 2.29 -3.74; H -0.94 1.78 -3.98; H -0.58 3.53 -3.54; O -0.33 0.81 -1.71; C 3.87 -1.63 0.44; H 4.29 -2.39 1.11; H 4.38 -0.67 0.60; H 4.05 -1.92 -0.61; C 2.39 -1.43 0.64; O 1.86 -0.55 -0.12; C 1.71 -2.20 1.60; H 2.30 -2.91 2.18; C 0.33 -2.14 1.85; C -0.28 -3.07 2.88; H -1.07 -3.67 2.39; H 0.46 -3.73 3.34; H -0.78 -2.46 3.65; O -0.50 -1.36 1.27; C 2.18 2.01 -4.07; H 2.43 1.23 -3.34; H 2.15 1.67 -5.11; H 2.70 2.96 -3.91"}], "lowest_complexes_found": [{"what": "the reactants' complex", "enthalpy_over_the_free_reactants_at_298_K_kJ_mol": {"ωB97M-V": -7.9, "PW6B95-D3(BJ)": -7.8, "PBE0-D3(BJ)": -8.2, "r²SCAN-D4": -8.0, "range": "0.4 kJ/mol, of values near zero", "signs": "agree"}, "entropy_at_298_K_J_mol_K": -111.7, "parting": ["C–H 1.10 Å, order 0.95"], "forming": ["C–H 2.87 Å, order 0.02"], "charge_on_the_first_reactants_atoms_e": -0.01, "spin_on_them": 2.05}]}], "rates": {"°C": [100, 200, 300, 400], "log10_rate_constant_cm3_per_molecule_and_s": {"ωB97M-V": [-18.4, -17.5, -16.8, -16.3], "PW6B95-D3(BJ)": [-16.9, -16.3, -15.8, -15.4], "PBE0-D3(BJ)": [-16.2, -15.7, -15.3, -15.0], "r²SCAN-D4": [-16.0, -15.6, -15.2, -14.9], "range": [2.4, 1.9, 1.6, 1.4]}, "ωB97M-V_log10_chance_per_collision": [-9.2, -8.3, -7.7, -7.2], "ωB97M-V_limited_at_300_°C_by": "a saddle", "ωB97M-V_tunnelling_factor_at_the_highest_saddle": [7.5, 3.3, 2.2, 1.8]}, "doubts": ["Some of these results are doubtful; see the notes after them."], "notes_on_the_results": {"doubts": ["Ni(acac)2 is lower as a singlet in PW6B95-D3(BJ) (4 kJ/mol) and r²SCAN-D4 (17 kJ/mol), but every method's values are for the triplet.", "Ni(CH3C(O)CHC(CH2)O)(acac) is lower as a doublet in r²SCAN-D4 (16 kJ/mol), but every method's values are for the quartet."]}, "run_times": ["search over shapes, conformers and spins, with the learned potential OrbMol-v2, 2 runs (28 to 29 atoms): 180 to 203 s each on 16 vCPUs (AMD EPYC).", "ωB97X-D3(BJ) relaxations and vibrations, and single points in four functionals, in PySCF, 2 runs (28 to 29 atoms): 9,470 to 18,964 s each on 16 vCPUs (AMD EPYC, Intel Xeon).", "search over shapes, conformers and spins, with the learned potential OrbMol-v2, 2 runs (4 to 5 atoms): 9 to 13 s each on 4 vCPUs (AMD EPYC, Intel Xeon).", "ωB97X-D3(BJ) relaxations and vibrations, and single points in four functionals, in PySCF, 2 runs (4 to 5 atoms): 15 to 17 s each on 4 vCPUs (AMD EPYC).", "search for a reaction's path, with the learned potential OrbMol-v2, 2 runs (33 atoms): 768 to 1,242 s each on 16 vCPUs (AMD EPYC).", "ωB97X-D3(BJ) saddle search and vibrations, and single points in four functionals, in PySCF (33 atoms): 15,387 s on 16 vCPUs (Intel Xeon).", "ωB97X-D3(BJ) relaxation of a complex, its vibrations, and single points in four functionals, in PySCF (33 atoms): 11,262 s on 16 vCPUs (AMD EPYC)."]}